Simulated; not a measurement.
{"material": "P4₂/mnm GeO₂(100) on C2/m Al₂O₃(100)", "family": "junctions of semiconductors and insulators", "design": {"substrate": "Al2O3 C2/m", "film": "GeO2", "fit": 1}, "method": "One abrupt interface between two stoichiometric slabs in vacuum, at 0 K, with the film strained to the substrate. Indices are on the axes of each space group's standard setting. Each crystal was relaxed beforehand in r²SCAN+rVV10 in VASP. The learned potential PET-MAD ranked its faces and endings, and with D3 chose the arrangement, and but for magnetic metals and some other magnets set the film's thinning and inner displacements and each slab's far face, which DFT holds as they are. r²SCAN+rVV10 in our DFT code (PAW, 480 eV, dipole correction) relaxed up to 6 Å on each side of the interface, and the same atoms of each slab alone, for up to three pairs of endings. The values are those of the pair with the highest work of separation less the cost of its two cuts, which is the potential's less what the bare slabs gain in DFT. Band edges are those of the unstrained bulk crystals in HSE06, plus any spin–orbit shift from r²SCAN in VASP, lined up by the atoms' potentials in each slab's middle, and followed to the interface along any field there.", "check_against_measurements": {"summary": "The valence offsets were compared with published measurements on 103 pairs, whatever face was measured, and the conduction offsets on 40, many of them derived from measured gaps. They were 0.91 and 0.93 eV off (root mean square). Half of the valence offsets were within 0.38 eV, but 19 missed by over 1 eV, and the worst by 3.9 eV. Sorted afterwards, those with a face that is said to be made neutral by a partly filled plane, or with a warning of a field, did no better than predicting no change, and those with a gap of over 6 eV were about 1.2 eV off. The work and the dipole are unchecked. About a fifth of the library was added after this comparison: most of its magnets, ordered alloys and semimetals, every crystal of over 24 atoms, and those with Pr, Nd or a noble gas.", "properties": {"valence offset": {"bar": "missed, with a mean error in a change of 0.92 eV, against a bar of 0.35 and 1.76 for predicting no change", "least_change_taken_as_resolved": "0.95 eV"}, "conduction offset": {"bar": "missed, with a mean error in a change of 0.70 eV, against a bar of 0.35 and 1.42 for predicting no change", "least_change_taken_as_resolved": "0.95 eV"}}}, "known_limit": "Our DFT code often warns that a k-mesh, which is shifted off Γ, lacks the crystal's symmetry. For 107 bulk crystals with that warning, the HSE06 gaps were within 0.1 eV of VASP's. Its effect on the slabs is untested.", "warnings": ["Nothing tests how far the two crystals would react in time, or whether this interface could be grown. Other faces, endings or oxygen contents can give very different values."], "substrate": {"formula": "Al2O3", "space_group": "C2/m", "lattice_lengths_A": [11.754, 2.903, 5.61], "face": "(100)", "cells_in_the_ending": 1, "outer_planes_before_relaxing": "AlO₂, Al at 0.9 Å, O₂ at 2.0 Å", "on_the_relaxed_bare_face": "each element's outermost atom lies at a depth of 0.0 Å for O and 0.3 Å for Al", "hse06_gap_eV": 6.64, "r2scan_rvv10_gap_without_spin_orbit_coupling_eV": 5.57, "spin_orbit_coupling_included": false, "bare_ionisation_energy_eV": 7.94, "bare_electron_affinity_eV": 1.3}, "film": {"formula": "GeO2", "space_group": "P4_2/mnm", "lattice_lengths_A": [4.4, 4.4, 2.875], "face": "(100)", "cells_in_the_ending": 1, "outer_planes_before_relaxing": "O, Ge at 0.9 Å, O at 1.7 Å, O at 2.2 Å", "on_the_relaxed_bare_face": "each element's outermost atom lies at a depth of 0.0 Å for O and 1.0 Å for Ge", "note": "The lattice lengths are the unstrained crystal's, and the bare levels the strained film's.", "hse06_gap_eV": 3.75, "r2scan_rvv10_gap_without_spin_orbit_coupling_eV": 2.51, "spin_orbit_coupling_included": true, "bare_ionisation_energy_eV": 9.62, "bare_electron_affinity_eV": 5.87}, "fit": "4 cells of GeO₂(100) on 3 of Al₂O₃(100), with [001] along [001], in 48.9 Å² and 216 atoms; the film is strained by −1.0% and −2.5% in the plane and +1.9% along its normal", "values": {"valence_offset_eV": -0.85, "conduction_offset_eV": -3.74, "work_of_separation_J_per_m2": 0.63, "shortest_distance_across_A": 1.89, "interface_dipole_eV": 0.83, "alignment": "staggered (type II), with the lower conduction edge in GeO₂ and the higher valence edge in Al₂O₃"}, "standard_errors": {}, "definitions": {"valence_offset_eV": "The film's valence edge less the substrate's.", "conduction_offset_eV": "The film's conduction edge less the substrate's.", "work_of_separation_J_per_m2": "The energy to part the interface into two relaxed slabs, with the film still strained.", "shortest_distance_across_A": "The shortest distance between an atom of the substrate and one of the film.", "interface_dipole_eV": "How far joining raises the film's levels against the substrate's, from where a common vacuum level puts them."}, "search": ["the learned potential PET-MAD, with D3's dispersion, relaxed 32 placings, and has a work of separation of 0.58 J/m² for this one", "Al₂O₃ ends, before relaxing and in one cell of its face, in AlO₂, Al at 0.9 Å, O₂ at 2.0 Å", "GeO₂ ends, before relaxing and in one cell of its face, in O, Ge at 0.9 Å, O at 1.7 Å, O at 2.2 Å"], "other_endings": [], "bonding": "shortest distance across 1.89 Å (O–Al, the film's atom first); contacts within 1.17 times their covalent radii and 0.7 Å of both atoms' shortest: O–Al 4.1 per nm² at 1.89–1.92 Å, Ge–O 2.0 per nm² at 2.00 Å", "structure": {"cell_A": [[0.0, 5.61, 0.0], [-8.709, 0.0, 0.0], [0.0, 0.0, 53.76]], "symbols": "O O Al Al O O Al Al O O O O Al Al O O Al Al O O O O Al Al O O Al Al O O O O Al Al O O Al Al O O O O Al Al O O Al Al O O O O Al Al O O Al Al O O O O Al Al O O Al Al O O O O Al Al O O Al Al O O O O Al Al O O Al Al O O O O Al Al O O Al Al O O O O Al Al O O Al Al O O O O Al Al O O Al Al O O O Ge O O Ge O O Ge O O Ge O O Ge O O Ge O O Ge O O Ge O O Ge O O Ge O O Ge O O Ge O O Ge O O Ge O O Ge O O Ge O O Ge O O Ge O O Ge O O Ge O O Ge O O Ge O O Ge O O Ge O O Ge O O Ge O O Ge O O Ge O O Ge O O Ge O O Ge O O Ge O", "substrate_atoms": 120, "positions_from_the_learned_potential_A": [[-4.35, 1.14, 6.79], [-4.35, 4.31, 6.81], [-5.81, 5.53, 7.05], [-4.35, 2.72, 7.63], [-5.81, 2.7, 8.64], [-5.8, 5.56, 8.87], [-4.35, 5.52, 9.83], [-5.8, 2.8, 10.52], [-4.35, 3.97, 10.62], [-4.35, 1.45, 10.72], [-5.81, 2.64, 12.47], [-2.9, 0.11, 12.6], [-4.35, 1.28, 12.64], [-5.81, 4.16, 13.41], [-4.35, 4.11, 14.39], [-4.35, 1.41, 14.5], [-5.81, 1.36, 15.48], [-4.35, 4.23, 16.25], [-5.81, 5.41, 16.29], [-2.9, 2.88, 16.42], [-4.35, 4.06, 18.17], [-4.35, 1.53, 18.3], [-5.81, 2.71, 18.34], [-4.35, 5.59, 19.11], [-5.81, 5.54, 20.09], [-5.81, 2.83, 20.2], [-4.35, 2.78, 21.18], [-5.81, 0.05, 21.95], [-4.35, 1.23, 21.99], [-4.35, 4.31, 22.12], [-5.8, 5.48, 23.86], [-2.86, 2.97, 23.99], [-4.34, 4.13, 24.06], [-5.81, 1.41, 24.76], [-4.34, 1.4, 25.71], [-4.31, 4.25, 25.89], [-2.91, 4.28, 26.96], [-4.42, 1.43, 27.54], [-2.99, 2.71, 27.77], [-2.93, 0.22, 27.79], [-1.45, 1.14, 6.79], [-1.45, 4.31, 6.81], [-2.9, 5.53, 7.05], [-1.45, 2.72, 7.63], [-2.9, 2.7, 8.64], [-2.9, 5.56, 8.87], [-1.45, 5.52, 9.83], [-2.9, 2.8, 10.52], [-1.45, 3.97, 10.62], [-1.45, 1.45, 10.72], [-2.9, 2.64, 12.47], [-0.0, 0.11, 12.6], [-1.45, 1.28, 12.64], [-2.9, 4.16, 13.41], [-1.45, 4.11, 14.39], [-1.45, 1.41, 14.5], [-2.9, 1.36, 15.48], [-1.45, 4.23, 16.25], [-2.9, 5.41, 16.29], [-0.0, 2.88, 16.42], [-1.45, 4.06, 18.17], [-1.45, 1.53, 18.3], [-2.9, 2.71, 18.34], [-1.45, 5.59, 19.11], [-2.9, 5.54, 20.09], [-2.9, 2.83, 20.2], [-1.45, 2.78, 21.18], [-2.9, 0.05, 21.95], [-1.45, 1.23, 21.99], [-1.45, 4.31, 22.12], [-2.87, 5.5, 23.88], [-0.03, 2.97, 23.96], [-1.44, 4.16, 24.09], [-2.88, 1.42, 24.8], [-1.44, 1.38, 25.84], [-1.4, 4.26, 26.03], [-8.66, 4.16, 27.04], [-1.59, 1.53, 27.71], [-8.62, 2.53, 27.77], [-8.37, 5.61, 28.13], [-7.26, 1.14, 6.79], [-7.26, 4.31, 6.81], [-8.71, 5.53, 7.05], [-7.26, 2.72, 7.63], [-8.71, 2.7, 8.64], [-8.71, 5.56, 8.87], [-7.26, 5.52, 9.83], [-8.71, 2.8, 10.52], [-7.26, 3.97, 10.62], [-7.26, 1.45, 10.72], [-8.71, 2.64, 12.47], [-5.81, 0.11, 12.6], [-7.26, 1.28, 12.64], [0.0, 4.16, 13.41], [-7.26, 4.11, 14.39], [-7.26, 1.41, 14.5], [0.0, 1.36, 15.48], [-7.26, 4.23, 16.25], [0.0, 5.41, 16.29], [-5.81, 2.88, 16.42], [-7.26, 4.06, 18.17], [-7.26, 1.53, 18.3], [0.0, 2.71, 18.34], [-7.26, 5.59, 19.11], [0.0, 5.54, 20.09], [0.0, 2.83, 20.2], [-7.26, 2.78, 21.18], [0.0, 0.05, 21.95], [-7.26, 1.23, 21.99], [-7.26, 4.31, 22.12], [-0.03, 5.49, 23.86], [-5.81, 2.97, 23.97], [-7.27, 4.13, 24.06], [-0.05, 1.42, 24.76], [-7.3, 1.34, 25.67], [-7.31, 4.24, 25.9], [-5.8, 4.22, 26.84], [-7.18, 1.37, 27.46], [-5.88, 2.64, 27.55], [-5.8, 0.19, 27.55], [-2.86, 5.59, 46.97], [-2.32, 1.38, 45.99], [-1.23, 5.59, 45.24], [-3.48, 1.38, 44.56], [-4.42, 5.59, 43.77], [-0.94, 1.38, 42.93], [-3.12, 5.59, 42.36], [-2.25, 1.38, 41.52], [-1.39, 5.59, 40.66], [-3.57, 1.38, 40.14], [-4.43, 5.59, 39.28], [-0.93, 1.38, 38.42], [-3.11, 5.58, 37.9], [-2.25, 1.38, 37.04], [-1.39, 5.59, 36.18], [-3.57, 1.38, 35.66], [-4.43, 5.59, 34.8], [-0.93, 1.38, 33.99], [-3.09, 5.58, 33.46], [-2.2, 1.36, 32.62], [-1.28, 5.59, 31.79], [-3.45, 1.39, 31.26], [-4.36, 5.59, 30.42], [-1.27, 1.39, 29.56], [-7.21, 5.59, 46.97], [-6.67, 1.38, 45.99], [-5.58, 5.59, 45.24], [-7.83, 1.38, 44.56], [-0.07, 5.59, 43.77], [-5.3, 1.38, 42.93], [-7.48, 5.59, 42.36], [-6.6, 1.38, 41.52], [-5.75, 5.59, 40.66], [-7.92, 1.38, 40.14], [-0.07, 5.59, 39.28], [-5.29, 1.38, 38.42], [-7.46, 5.58, 37.9], [-6.6, 1.38, 37.04], [-5.75, 5.59, 36.18], [-7.92, 1.38, 35.66], [-0.07, 5.59, 34.8], [-5.32, 1.38, 33.92], [-7.52, 5.6, 33.29], [-6.63, 1.38, 32.49], [-5.73, 5.6, 31.65], [-7.84, 1.37, 30.79], [-0.23, 5.55, 30.06], [-4.82, 1.41, 29.42], [-2.86, 2.78, 46.97], [-2.32, 4.18, 45.99], [-1.23, 2.78, 45.24], [-3.48, 4.19, 44.56], [-4.42, 2.78, 43.77], [-0.94, 4.19, 42.93], [-3.12, 2.78, 42.36], [-2.25, 4.18, 41.52], [-1.39, 2.79, 40.66], [-3.57, 4.19, 40.14], [-4.43, 2.78, 39.28], [-0.93, 4.18, 38.42], [-3.11, 2.78, 37.9], [-2.25, 4.18, 37.04], [-1.39, 2.79, 36.18], [-3.57, 4.19, 35.66], [-4.43, 2.78, 34.8], [-0.92, 4.19, 33.99], [-3.09, 2.78, 33.45], [-2.19, 4.2, 32.63], [-1.28, 2.77, 31.86], [-3.41, 4.19, 31.24], [-4.37, 2.83, 30.43], [-1.16, 4.11, 29.51], [-7.21, 2.78, 46.97], [-6.67, 4.18, 45.99], [-5.58, 2.78, 45.24], [-7.83, 4.19, 44.56], [-0.07, 2.78, 43.77], [-5.3, 4.19, 42.93], [-7.48, 2.78, 42.36], [-6.6, 4.18, 41.52], [-5.75, 2.79, 40.66], [-7.92, 4.19, 40.14], [-0.07, 2.78, 39.28], [-5.29, 4.18, 38.42], [-7.46, 2.78, 37.9], [-6.6, 4.18, 37.04], [-5.75, 2.79, 36.18], [-7.92, 4.19, 35.66], [-0.07, 2.78, 34.8], [-5.32, 4.19, 33.91], [-7.53, 2.78, 33.28], [-6.66, 4.19, 32.45], [-5.73, 2.78, 31.66], [-7.83, 4.18, 30.89], [-0.3, 2.77, 30.32], [-4.87, 4.21, 29.41]], "relaxed_positions_A": [[-4.35, 1.14, 6.79], [-4.35, 4.31, 6.81], [-5.81, 5.53, 7.05], [-4.35, 2.72, 7.63], [-5.81, 2.7, 8.64], [-5.8, 5.56, 8.87], [-4.35, 5.52, 9.83], [-5.8, 2.8, 10.52], [-4.35, 3.97, 10.62], [-4.35, 1.45, 10.72], [-5.81, 2.64, 12.47], [-2.9, 0.11, 12.6], [-4.35, 1.28, 12.64], [-5.81, 4.16, 13.41], [-4.35, 4.11, 14.39], [-4.35, 1.41, 14.5], [-5.81, 1.36, 15.48], [-4.35, 4.23, 16.25], [-5.81, 5.41, 16.29], [-2.9, 2.88, 16.42], [-4.35, 4.06, 18.17], [-4.35, 1.53, 18.3], [-5.81, 2.71, 18.34], [-4.35, 5.59, 19.11], [-5.81, 5.54, 20.09], [-5.81, 2.83, 20.2], [-4.35, 2.78, 21.18], [-5.81, 0.05, 21.95], [-4.35, 1.23, 21.99], [-4.35, 4.31, 22.12], [-5.81, 5.48, 23.87], [-2.87, 2.97, 24.02], [-4.34, 4.14, 24.06], [-5.81, 1.41, 24.77], [-4.34, 1.4, 25.72], [-4.3, 4.25, 25.9], [-2.91, 4.28, 26.98], [-4.43, 1.43, 27.55], [-2.99, 2.71, 27.8], [-2.93, 0.22, 27.83], [-1.45, 1.14, 6.79], [-1.45, 4.31, 6.81], [-2.9, 5.53, 7.05], [-1.45, 2.72, 7.63], [-2.9, 2.7, 8.64], [-2.9, 5.56, 8.87], [-1.45, 5.52, 9.83], [-2.9, 2.8, 10.52], [-1.45, 3.97, 10.62], [-1.45, 1.45, 10.72], [-2.9, 2.64, 12.47], [0.0, 0.11, 12.6], [-1.45, 1.28, 12.64], [-2.9, 4.16, 13.41], [-1.45, 4.11, 14.39], [-1.45, 1.41, 14.5], [-2.9, 1.36, 15.48], [-1.45, 4.23, 16.25], [-2.9, 5.41, 16.29], [0.0, 2.88, 16.42], [-1.45, 4.06, 18.17], [-1.45, 1.53, 18.3], [-2.9, 2.71, 18.34], [-1.45, 5.59, 19.11], [-2.9, 5.54, 20.09], [-2.9, 2.83, 20.2], [-1.45, 2.78, 21.18], [-2.9, 0.05, 21.95], [-1.45, 1.23, 21.99], [-1.45, 4.31, 22.12], [-2.87, 5.5, 23.89], [-0.03, 2.97, 23.99], [-1.44, 4.16, 24.08], [-2.88, 1.42, 24.81], [-1.44, 1.38, 25.85], [-1.4, 4.26, 26.04], [-8.65, 4.16, 27.03], [-1.6, 1.53, 27.72], [-8.62, 2.53, 27.79], [-8.36, 5.6, 28.15], [-7.26, 1.14, 6.79], [-7.26, 4.31, 6.81], [-8.71, 5.53, 7.05], [-7.26, 2.72, 7.63], [-8.71, 2.7, 8.64], [-8.71, 5.56, 8.87], [-7.26, 5.52, 9.83], [-8.71, 2.8, 10.52], [-7.26, 3.97, 10.62], [-7.26, 1.45, 10.72], [-8.71, 2.64, 12.47], [-5.81, 0.11, 12.6], [-7.26, 1.28, 12.64], [0.0, 4.16, 13.41], [-7.26, 4.11, 14.39], [-7.26, 1.41, 14.5], [0.0, 1.36, 15.48], [-7.26, 4.23, 16.25], [0.0, 5.41, 16.29], [-5.81, 2.88, 16.42], [-7.26, 4.06, 18.17], [-7.26, 1.53, 18.3], [0.0, 2.71, 18.34], [-7.26, 5.59, 19.11], [0.0, 5.54, 20.09], [0.0, 2.83, 20.2], [-7.26, 2.78, 21.18], [0.0, 0.05, 21.95], [-7.26, 1.23, 21.99], [-7.26, 4.31, 22.12], [-0.03, 5.49, 23.87], [-5.81, 2.98, 23.99], [-7.27, 4.13, 24.05], [-0.05, 1.41, 24.77], [-7.3, 1.34, 25.68], [-7.31, 4.23, 25.91], [-5.8, 4.22, 26.84], [-7.18, 1.36, 27.47], [-5.89, 2.64, 27.56], [-5.81, 0.19, 27.55], [-2.84, 5.58, 46.96], [-2.3, 1.38, 45.98], [-1.21, 5.58, 45.22], [-3.46, 1.38, 44.55], [-4.41, 5.58, 43.75], [-0.93, 1.38, 42.92], [-3.1, 5.58, 42.35], [-2.23, 1.38, 41.51], [-1.37, 5.59, 40.65], [-3.55, 1.38, 40.13], [-4.41, 5.58, 39.27], [-0.92, 1.37, 38.41], [-3.09, 5.58, 37.89], [-2.23, 1.38, 37.03], [-1.37, 5.59, 36.17], [-3.55, 1.38, 35.64], [-4.41, 5.58, 34.78], [-0.92, 1.37, 33.99], [-3.08, 5.58, 33.45], [-2.18, 1.36, 32.6], [-1.26, 5.58, 31.79], [-3.44, 1.39, 31.24], [-4.35, 5.59, 30.4], [-1.25, 1.38, 29.57], [-7.2, 5.58, 46.96], [-6.65, 1.38, 45.98], [-5.57, 5.58, 45.22], [-7.82, 1.38, 44.55], [-0.05, 5.58, 43.75], [-5.28, 1.38, 42.92], [-7.46, 5.58, 42.35], [-6.59, 1.38, 41.51], [-5.73, 5.59, 40.65], [-7.91, 1.38, 40.13], [-0.06, 5.58, 39.27], [-5.27, 1.37, 38.41], [-7.45, 5.58, 37.89], [-6.59, 1.38, 37.03], [-5.73, 5.59, 36.17], [-7.91, 1.38, 35.64], [-0.06, 5.58, 34.78], [-5.31, 1.38, 33.92], [-7.5, 5.59, 33.3], [-6.62, 1.38, 32.47], [-5.71, 5.6, 31.65], [-7.82, 1.37, 30.8], [-0.21, 5.54, 30.07], [-4.85, 1.41, 29.42], [-2.84, 2.78, 46.96], [-2.3, 4.18, 45.98], [-1.21, 2.78, 45.22], [-3.46, 4.18, 44.55], [-4.41, 2.78, 43.75], [-0.93, 4.18, 42.92], [-3.1, 2.78, 42.35], [-2.23, 4.18, 41.51], [-1.37, 2.78, 40.65], [-3.55, 4.18, 40.13], [-4.41, 2.78, 39.27], [-0.92, 4.18, 38.41], [-3.09, 2.78, 37.89], [-2.23, 4.18, 37.03], [-1.37, 2.78, 36.17], [-3.55, 4.18, 35.64], [-4.41, 2.78, 34.78], [-0.92, 4.18, 33.99], [-3.08, 2.78, 33.44], [-2.17, 4.19, 32.61], [-1.25, 2.77, 31.86], [-3.4, 4.19, 31.24], [-4.36, 2.82, 30.42], [-1.15, 4.11, 29.53], [-7.2, 2.78, 46.96], [-6.65, 4.18, 45.98], [-5.57, 2.78, 45.22], [-7.82, 4.18, 44.55], [-0.05, 2.78, 43.75], [-5.28, 4.18, 42.92], [-7.46, 2.78, 42.35], [-6.59, 4.18, 41.51], [-5.73, 2.78, 40.65], [-7.91, 4.18, 40.13], [-0.06, 2.78, 39.27], [-5.27, 4.18, 38.41], [-7.45, 2.78, 37.89], [-6.59, 4.18, 37.03], [-5.73, 2.78, 36.17], [-7.91, 4.18, 35.64], [-0.06, 2.78, 34.78], [-5.31, 4.18, 33.92], [-7.52, 2.78, 33.28], [-6.65, 4.19, 32.45], [-5.71, 2.78, 31.67], [-7.81, 4.17, 30.88], [-0.28, 2.76, 30.31], [-4.89, 4.2, 29.41]], "largest_force_eV_per_A": 0.127}, "run_times": ["structure search with the learned potential PET-MAD and D3 (216 atoms): 547 s on 16 vCPUs (Intel Xeon).", "r²SCAN+rVV10 potentials and edges of a bulk crystal in our DFT code, 2 runs (6 to 10 atoms): 4 to 5 s each on 16 vCPUs (AMD EPYC, Intel Xeon).", "HSE06 band edges of a bulk crystal in our DFT code, 2 runs (6 to 10 atoms): 5 to 27 s each on 16 vCPUs (AMD EPYC, Intel Xeon).", "r²SCAN+rVV10 relaxation of a slab in our DFT code, 3 runs (96 to 216 atoms): 80 to 971 s each on 16 vCPUs (Intel Xeon).", "r²SCAN+rVV10 single point of a slab in our DFT code, 3 runs (96 to 216 atoms): 72 to 431 s each on 16 vCPUs (Intel Xeon)."]}